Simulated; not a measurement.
{"series": "Adsorption of OHx on hydroxylated anatase TiO₂(001), with 4.7 terminal OH per nm²", "what_changes": "the number of H", "about": "These values are gathered from the members' own records, and the series may have further members that aren't given here. A pair of members is compared in the methods that have both. The methods disagree on it if two put it in opposite orders, each by more than any stated margin, and it's otherwise too close to tell if one is within that margin. Signs are counted likewise. A percentage is null where the mean size is within the margin. Agreement between methods doesn't show that they're right.", "quantities": [{"quantity": "adsorption energy, in eV", "methods_and_checks": ["Plane-wave PAW DFT, with one adsorbate in a periodic slab's cell. A learned potential proposed the poses, r²SCAN+rVV10 relaxed the best, and the other functionals took its lowest structure, which they relaxed again on metals and left as it was elsewhere, so another form may be lower in them. Each value is for the lowest structure found in which the adsorbate stays whole, counted from the clean slab and the free adsorbate, and is negative for binding. A member that reacted in every start, or in effect in its lowest structure, is missing. Reactions weren't searched for and no barrier was calculated, so a member with no remark on a lower product may be only metastable too. Members can also differ in their cell, as each one's coverage shows, and unlike surfaces in their slab's thickness and in how fully they're ended."], "members": [{"member": "O", "note": "0.8 per nm²; O bonded to the surface's Ti at 2.04 Å, with 1 Ti–O bond of the slab opened, reaching below the outermost atoms; its class is unchecked against measurements", "r²SCAN+rVV10": -2.06, "rev-vdW-DF2": -2.36, "RPBE-D3": -1.86, "HSE06-D3": -1.7, "ωB97M-V": -1.82}, {"member": "OH", "note": "0.8 per nm²; O bonded to the surface's Ti at 2.19 Å, reaching below the outermost atoms; its class is unchecked against measurements", "r²SCAN+rVV10": -0.91, "rev-vdW-DF2": -0.97, "RPBE-D3": -0.73, "HSE06-D3": -0.48, "ωB97M-V": -0.56}, {"member": "H2O", "note": "0.8 per nm²; hydrogen-bonded; its class is unchecked against measurements", "r²SCAN+rVV10": -0.71, "rev-vdW-DF2": -0.67, "RPBE-D3": -0.61, "HSE06-D3": -0.69, "ωB97M-V": -0.6}], "agreement": {"margin": 0.05, "all methods": {"on_each_member's_sign": {"agree": 3, "disagree": 0}, "on_each_pair's_order": {"agree": 2, "disagree": 1}}, "rev-vdW-DF2 against r²SCAN+rVV10": {"on_each_member's_sign": {"agree": 3, "disagree": 0}, "on_each_pair's_order": {"agree": 3, "disagree": 0}, "mean_difference": -0.107, "mean_absolute_difference_as_percent_of_the_mean_size": 10.9, "mean_absolute_difference_in_changes_between_members_as_percent_of_their_mean_size": 25.2}, "RPBE-D3 against r²SCAN+rVV10": {"on_each_member's_sign": {"agree": 3, "disagree": 0}, "on_each_pair's_order": {"agree": 3, "disagree": 0}, "mean_difference": 0.16, "mean_absolute_difference_as_percent_of_the_mean_size": 13.0, "mean_absolute_difference_in_changes_between_members_as_percent_of_their_mean_size": 7.4}, "HSE06-D3 against r²SCAN+rVV10": {"on_each_member's_sign": {"agree": 3, "disagree": 0}, "on_each_pair's_order": {"agree": 2, "disagree": 1}, "mean_difference": 0.27, "mean_absolute_difference_as_percent_of_the_mean_size": 22.0, "mean_absolute_difference_in_changes_between_members_as_percent_of_their_mean_size": 30.4}, "ωB97M-V against r²SCAN+rVV10": {"on_each_member's_sign": {"agree": 3, "disagree": 0}, "on_each_pair's_order": {"agree": 2, "disagree": 0, "too_close_to_tell": 1}, "mean_difference": 0.233, "mean_absolute_difference_as_percent_of_the_mean_size": 19.0, "mean_absolute_difference_in_changes_between_members_as_percent_of_their_mean_size": 17.8}}}]}